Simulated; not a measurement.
{"formula": "Ba2InTe4", "space_group": "P-1", "property": "effective masses", "method": {"name": "r²SCAN+rVV10 without spin–orbit coupling or phonons, as the bare bands' conductivity masses, averaged over each edge's carriers at 300 K", "program": "The DFT code and BoltzTraP2 26.3.1", "known_error": "In our tests against HSE06 with spin–orbit coupling, r²SCAN's mean masses were 8% off for the electrons of 12 semiconductors and 13% off for the holes of nine, which were mostly too light."}, "notes": ["A carrier's mass is the harmonic mean over directions.", "The distance to the next band is the least at one k-point, among the states within 0.1 eV of the edge.", "Spin–orbit coupling on its heavy atoms can change the masses markedly.", "Coordinates of k are in the reciprocal axes of the conventional cell.", "The remaining notes are on the crystal's structure and ground state.", "Without spin–orbit coupling, a narrow gap in r²SCAN+rVV10 of a compound of Sb, Te, Hg or Tl can be too wide as well as too narrow."], "caution": "Some of these results are doubtful; see the notes after them.", "structure": {"cell": {"a": 6.916, "b": 11.169, "c": 14.346, "alpha": 104.55, "beta": 90.18, "gamma": 91.07}, "sites": [["Ba", "2i", 0.2407, 0.0781, 0.3753], ["Ba", "2i", 0.2533, 0.4411, 0.1119], ["Ba", "2i", 0.2575, 0.6207, 0.4773], ["Ba", "2i", 0.2556, 0.8919, 0.8496], ["In", "2i", 0.146, 0.8026, 0.1056], ["In", "2i", 0.3405, 0.2037, 0.6975], ["Te", "2i", 0.0487, 0.3558, 0.3117], ["Te", "2i", 0.2388, 0.3339, 0.5676], ["Te", "2i", 0.2443, 0.0446, 0.1133], ["Te", "2i", 0.246, 0.6227, 0.9432], ["Te", "2i", 0.2592, 0.2187, 0.8898], ["Te", "2i", 0.2609, 0.9536, 0.6042], ["Te", "2i", 0.2526, 0.7476, 0.2803], ["Te", "2i", 0.4514, 0.3561, 0.3088]], "relaxed_in": "r²SCAN+rVV10", "starting_structure": "a guess, made by putting other elements into another crystal's structure, and relaxing or resizing it with learned potentials"}, "values": {"electron_mass_mₑ": 0.61, "electron_masses_by_direction_mₑ": {"along a": 0.21, "at 4° from c": 8.8, "at 4° from the normal to the ac plane": 28}, "electron_density_of_states_mass_mₑ": 2.4, "effective_density_of_conduction_states_at_300_K_per_cm3": 9.6e+19, "conduction_bottom_at": "zone-boundary point k = (0.5, 0, 0)", "distance_to_the_next_conduction_band_eV": 0.0, "hole_mass_mₑ": 2.0, "hole_masses_by_direction_mₑ": {"at 5° from b": 1.1, "at 3° from a": 2.2, "normal to the ab plane": 14}, "hole_density_of_states_mass_mₑ": 3.2, "effective_density_of_valence_states_at_300_K_per_cm3": 1.5e+20, "valence_top_at": "near k = (0.38, 0.02, −0.47)", "distance_to_the_next_valence_band_eV": 0.0}, "ground_state": {"method": "r²SCAN+rVV10", "program": "dft", "energy_above_hull_meV_per_atom": 17, "magnetic_order": "none"}, "notes_on_the_results": {"notes": ["HSE06 puts the valence top at zone-boundary point k = (0.5, 0, −0.5), so the holes' masses may differ from these."]}, "run_times": {"this_property": ["r²SCAN+rVV10 single point with band energies, 7 runs (28 atoms, 24 k-points): from 32 s (bands at 1 k-point) to 3.5 min (bands at 320 k-points) on 16 vCPUs, summing to 13 min.", "BoltzTraP2, band interpolation and Boltzmann transport (28 atoms, 8 bands, 771 irreducible k-points): 18 s on 4 vCPUs (AMD EPYC).", "Together these used 3.4 vCPU-hours."]}}